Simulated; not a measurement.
{"material": "amorphous Si₆₉Ta₂₂Al₉ oxynitride with 19% N", "family": "silicate, aluminate and oxynitride glasses", "design": {"Al": 9, "Mg": 0, "Sr": 0, "La": 0, "Y": 0, "Sc": 0, "Ta": 22, "Ti": 0, "nitrogen": 19}, "nominal_atomic_percent": {"Si": 23.91, "Ta": 7.62, "Al": 3.12, "O": 52.93, "N": 12.42}, "method": "One small cell of this glass, which a learned potential quenched from the melt. r²SCAN in the DFT code relaxed the atoms without spin, in a cell whose volume the potential had set, and HSE06 was run on the result. A gap lies between a cell's highest filled and lowest empty levels at Γ, so tail and defect states count. The formation energy is from the elements' crystals and O₂ and N₂ molecules, with no correction. The quench is many orders of magnitude faster than any real melt's, and the glass has no hydrogen or pores, so a deposited film may be denser or lighter. This composition may crystallise, unmix or lose nitrogen when it is really melted.", "check_against_measurements": "None of these values has been checked against measurements.", "atoms_in_the_cell": {"Al": 3, "N": 9, "O": 42, "Si": 18, "Ta": 6}, "shows_crystalline_order": false, "formation_energy_ev_per_atom": -2.543, "r2scan_gap_ev": 2.583, "hse06_gap_ev": 3.522, "relaxation": {"converged": true, "steps": 12, "energy_change_ev": -0.342, "largest_force_left_ev_per_angstrom": 0.026}, "structure_from_the_learned_potential": {"cubic_cell_side_angstrom": 10.375, "positions_angstrom": {"Al": [[3.491, 5.764, 9.624], [1.812, 6.815, 7.116], [8.013, 6.183, 8.316]], "N": [[3.471, 8.574, 3.642], [1.27, 6.303, 3.705], [9.081, 1.226, 6.485], [6.459, 9.418, 2.921], [0.975, 3.963, 2.103], [6.014, 2.415, 9.589], [10.041, 4.041, 4.778], [8.806, 7.549, 3.267], [1.998, 2.755, 9.335]], "O": [[0.098, 6.579, 1.4], [0.178, 3.874, 7.469], [2.994, 6.971, 5.857], [0.793, 8.821, 2.776], [6.041, 5.139, 4.834], [1.536, 0.686, 7.606], [6.165, 1.642, 1.929], [2.257, 5.406, 8.315], [8.616, 0.922, 9.223], [9.409, 7.018, 8.938], [1.22, 8.207, 8.046], [6.838, 7.512, 8.531], [2.338, 3.681, 4.387], [8.414, 5.377, 6.787], [4.797, 2.891, 5.005], [9.319, 9.422, 7.564], [4.285, 7.239, 9.261], [0.381, 1.034, 4.624], [8.265, 0.026, 1.263], [1.994, 0.872, 2.161], [10.361, 1.5, 0.634], [0.324, 4.656, 10.01], [4.795, 4.561, 9.78], [8.176, 1.258, 3.508], [1.287, 9.145, 5.331], [5.723, 4.528, 2.217], [5.762, 9.994, 9.762], [7.411, 3.008, 5.413], [7.326, 4.825, 9.188], [3.832, 5.86, 3.568], [3.59, 2.669, 1.257], [10.176, 9.381, 10.035], [4.052, 1.008, 8.368], [6.666, 0.563, 7.586], [2.517, 5.684, 0.658], [2.856, 2.719, 6.754], [0.45, 6.181, 6.317], [4.596, 8.359, 1.212], [5.69, 3.942, 7.252], [5.956, 7.105, 3.134], [7.155, 7.651, 0.918], [3.013, 1.03, 4.673]], "Si": [[7.22, 0.486, 2.428], [1.166, 4.15, 8.721], [3.213, 2.565, 5.17], [2.816, 6.964, 4.254], [10.151, 8.392, 8.729], [5.391, 5.567, 3.44], [9.873, 4.917, 6.332], [0.989, 5.328, 0.982], [4.952, 8.543, 2.755], [8.275, 0.452, 7.74], [6.046, 3.971, 8.82], [0.039, 7.345, 2.863], [5.615, 0.937, 8.821], [1.06, 4.531, 3.785], [9.377, 0.332, 0.156], [7.43, 7.944, 2.525], [6.01, 3.745, 5.666], [2.664, 1.798, 8.077]], "Ta": [[2.029, 10.012, 3.644], [9.053, 2.256, 4.842], [0.379, 0.052, 6.311], [1.604, 2.396, 1.053], [5.794, 8.115, 9.976], [5.328, 3.065, 1.016]]}}, "structure_relaxed_by_dft": {"cubic_cell_side_angstrom": 10.375, "positions_angstrom": {"Al": [[3.492, 5.796, 9.656], [1.744, 6.852, 7.089], [8.017, 6.13, 8.342]], "N": [[3.473, 8.582, 3.663], [1.285, 6.306, 3.702], [9.122, 1.133, 6.477], [6.472, 9.446, 2.922], [0.994, 3.961, 2.172], [5.954, 2.411, 9.588], [10.058, 3.981, 4.825], [8.864, 7.614, 3.281], [2.045, 2.754, 9.305]], "O": [[0.108, 6.586, 1.381], [0.18, 3.909, 7.521], [2.974, 6.984, 5.885], [0.853, 8.831, 2.717], [6.174, 5.093, 4.782], [1.525, 0.717, 7.558], [6.133, 1.675, 1.937], [2.191, 5.501, 8.37], [8.566, 0.969, 9.173], [9.483, 6.925, 8.906], [1.021, 8.384, 7.822], [6.903, 7.49, 8.603], [2.366, 3.724, 4.45], [8.39, 5.315, 6.816], [4.843, 2.909, 4.975], [9.135, 9.37, 7.581], [4.306, 7.249, 9.268], [0.379, 0.934, 4.703], [8.202, 0.071, 1.2], [1.919, 0.968, 2.158], [10.322, 1.531, 0.569], [0.402, 4.519, 10.122], [4.774, 4.553, 9.768], [8.239, 1.291, 3.42], [1.333, 9.136, 5.262], [5.694, 4.596, 2.169], [5.788, 10.002, 9.767], [7.456, 2.914, 5.434], [7.31, 4.79, 9.225], [3.887, 5.88, 3.653], [3.562, 2.685, 1.232], [10.064, 9.368, 10.006], [4.029, 0.939, 8.362], [6.604, 0.606, 7.546], [2.553, 5.673, 0.708], [2.933, 2.708, 6.746], [0.403, 6.185, 6.297], [4.618, 8.323, 1.242], [5.721, 3.944, 7.222], [5.995, 7.133, 3.169], [7.182, 7.667, 0.942], [3.038, 1.07, 4.6]], "Si": [[7.208, 0.52, 2.406], [1.191, 4.153, 8.741], [3.265, 2.574, 5.154], [2.833, 6.974, 4.278], [10.015, 8.384, 8.712], [5.435, 5.583, 3.445], [9.864, 4.895, 6.349], [1.026, 5.322, 1.047], [4.965, 8.547, 2.779], [8.208, 0.47, 7.697], [6.025, 3.959, 8.814], [0.07, 7.363, 2.844], [5.59, 0.926, 8.824], [1.071, 4.526, 3.849], [9.321, 0.368, 0.096], [7.47, 7.964, 2.542], [6.077, 3.723, 5.65], [2.688, 1.793, 8.049]], "Ta": [[2.018, 10.027, 3.648], [9.112, 2.172, 4.841], [0.367, 10.228, 6.427], [1.551, 2.429, 1.035], [5.813, 8.122, 9.995], [5.289, 3.094, 1.023]]}}, "run_times": ["a learned potential's quench at 7 K/ps in LAMMPS, 4 melts to a run, 4 runs (398 to 401 atoms): 3,262 to 3,343 s each on 4 vCPUs (Intel Xeon).", "a learned potential's quench of 6 small cells in LAMMPS (78 atoms): 164 s on 4 vCPUs (Intel Xeon).", "r²SCAN relaxation, 6 runs (78 atoms): 30 to 196 s each on 16 vCPUs (AMD EPYC, Intel Xeon).", "r²SCAN single point, 6 runs (78 atoms): 5 to 26 s each on 16 vCPUs (AMD EPYC, Intel Xeon).", "HSE06 single point, 6 runs (78 atoms): 14 to 27 s each on 16 vCPUs (AMD EPYC, Intel Xeon)."]}